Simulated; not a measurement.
{"formula": "Fr3FeH6", "space_group": "Fm-3m", "property": "relaxed structure and formation energy", "method": {"name": "r²SCAN", "program": "dft", "known_error": "On compounds other than oxides and halides in our tests, it missed measured formation enthalpies by 0.06 eV per atom and volumes by 1.6% on average."}, "notes": ["DFT took every step of the relaxation. No distortion of lower symmetry was looked for, except any that an order of spins or orbitals brings, so the crystal may be unstable against one.", "The values with spin–orbit coupling rest on a further run, with no atom moved and the spins started along c. All the others leave it out.", "The hull is built from a list of measured and predicted phases of these elements, in the same method. Most of those were relaxed by a learned potential and then loosely by DFT, which in a few left the potential's cell as it was.", "The formation energy leaves out zero-point energy, which matters with so much hydrogen.", "A label such as Fr1 counts that element's sites, in the structure's order.", "Our list of phases has no other structure of this formula, so none was compared.", "Nearly all the compounds of Fr from which the hull is built are copies of like elements' compounds, so a missing competing phase is likelier than usual.", "Francium has no stable isotope, so this crystal is radioactive.", "r²SCAN can choose the wrong magnetic order, or give one to a crystal that really has none."], "caution": "Some of these results are doubtful; see the notes after them.", "structure": {"cell": {"a": 9.202}, "sites": [["Fr", "4a", 0, 0, 0], ["Fr", "8c", 0.25, 0.25, 0.25], ["Fe", "4b", 0.5, 0.5, 0.5], ["H", "24e", 0.324, 0, 0]], "relaxed_in": "r²SCAN", "before_relaxation": {"source": "a guess, made by putting other elements into another crystal's structure, with its cell estimated from like compounds, by learned potentials and a fit to DFT's volumes", "space_group": "Fm-3m", "cell": {"a": 9.121}, "sites": [["Fr", "4a", 0, 0, 0], ["Fr", "8c", 0.25, 0.25, 0.25], ["Fe", "4b", 0.5, 0.5, 0.5], ["H", "24e", 0.3208, 0, 0]]}}, "values": {"formation_energy_eV_per_atom": -0.125, "energy_above_hull_meV_per_atom": 0, "band_gap_eV": 0.64, "gap_is_direct": false, "least_direct_gap_eV": 0.7, "density_g_per_cm3": 6.23, "volume_Å3_per_atom": 19.48, "magnetic_order": "ferromagnetic", "kind_of_order_is_decided_in_this_method": false, "net_moment_μB_per_formula_unit": 1.0, "formation_energy_with_spin_orbit_eV_per_atom": -0.128, "band_gap_with_spin_orbit_eV": 0.65, "dimensions_of_bonding": 3, "is_polar": false, "nearest_neighbours_Å": {"Fe–H": 1.62, "Fr–H": 2.98}, "neighbours": {"Fr1": "6 H at 2.98 Å [FrH₆ octahedron]", "Fr2": "12 H at 3.32 Å", "Fe": "6 H at 1.62 Å [FeH₆ octahedron]", "H": "1 Fe at 1.62 Å and 5 Fr (1 at 2.98 and 4 at 3.32 Å)"}, "shortest_distances_of_other_pairs_Å": {"Fr–Fr": 3.98, "Fr–Fe": 3.98}, "lowest_mixture_of_other_formulas": [{"formula": "FrH", "space_group": "Fm-3m", "share_of_atoms": 0.6, "formation_energy_eV_per_atom": -0.188, "structure_is_by_analogy": true}, {"formula": "H2", "share_of_atoms": 0.3}, {"formula": "Fe", "share_of_atoms": 0.1}], "energy_above_that_mixture_meV_per_atom": -12}, "notes_on_the_results": {"notes": ["The formation energy is relative to bcc Fr (a calculated form, as the solid has never been made), ferromagnetic bcc Fe and H₂ molecules.", "The relaxed crystal is itself among the listed phases, one built by analogy with a form of Cs₃FeH₆.", "The magnetic order is undecided, since no other order was obtained on this structure.", "A distortion to a lower symmetry strains the crystal by up to 0.3%, which is averaged out in the structure that is given.", "The band gap is indirect, from Γ to X. Both edges of the gap belong to the minority spin. The least direct gap within one spin lies at X.", "Without a U, the gap in r²SCAN of a compound with moments on an open d shell can be several times too narrow."]}, "run_times": {"relaxation_and_ground_state": ["r²SCAN single point, 6 runs (10 atoms): from 3 s (6×6×6 k-mesh, light settings) to 44 s (200 k-points, spin-polarised) on 4 vCPUs, summing to 92 s.", "r²SCAN single point, 8 runs (20 atoms, spin-polarised): from 7 s (108 k-points, light settings) to 80 s (256 k-points) on 16 vCPUs, summing to 4.7 min.", "r²SCAN relaxation, 7 runs (spin-polarised): from 21 s (10 atoms, 6×6×6 k-mesh, 5 steps) to 6.2 min (20 atoms, 96 k-points, 7 steps) on 16 vCPUs, summing to 18 min.", "r²SCAN single point with band energies (10 atoms, 200 k-points, bands at 70 k-points, spin-polarised): 16 s on 16 vCPUs (Intel Xeon).", "r²SCAN single point with band energies, 2 runs (10 atoms, spin-polarised): 26 s (75 k-points, bands at 11 k-points) and 38 s (200 k-points, bands at 6 k-points) on 4 vCPUs (Intel Xeon).", "r²SCAN+SOC single point with band energies (10 atoms, 75 k-points, bands at 11 k-points): 33 s on 16 vCPUs (Intel Xeon).", "Together these used 6.4 vCPU-hours."]}}